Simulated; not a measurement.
{"formula": "ScRh2Ga3", "space_group": "Cmcm", "property": "Bader charges", "method": {"name": "r²SCAN, with Bader's analysis of the density", "program": "our DFT code", "known_error": "In our tests on over 100 crystals, our DFT code's and VASP's mean charges of an element differed by 0.01 e in the median, and by about 0.3 e at most, in perchlorates, where our DFT code's match a calculation with all the electrons."}, "notes": ["Sites are numbered by element in the order of the structure's list, and are given only where an element's atoms differ by 0.05 e or more.", "A Bader charge is not an oxidation state: in a salt it's usually smaller, and in an alloy it also counts how the atoms share the space.", "Our own script averages the atoms' charges, and gives any maximum of the density on a bond between two like atoms of a non-metal or metalloid to those atoms.", "Electrons between the atoms, as in an electride, count as an atom's unless the density has a maximum there."], "structure": {"cell": {"a": 8.946, "b": 7.813, "c": 5.601}, "sites": [["Sc", "4c", 0, 0.1173, 0.25], ["Rh", "8e", 0.2683, 0, 0], ["Ga", "4c", 0, 0.4879, 0.25], ["Ga", "8g", 0.1588, 0.7722, 0.25]], "relaxed_in": "r²SCAN", "starting_structure": "a guess, made by putting other elements into a known structure and scaling its cell"}, "values": {"mean_charges_e": {"Sc": 1.59, "Rh": -1.02, "Ga": 0.15}, "charges_of_unlike_sites_e": {"Ga1": 0.2, "Ga2": 0.13}, "mean_basin_volumes_Å3": {"Sc": 12.1, "Rh": 19.6, "Ga": 15.6}}, "ground_state": {"method": "r²SCAN", "program": "our DFT code", "energy_above_hull_meV_per_atom": 97, "magnetic_order": "none"}, "run_times": {"this_property": ["Our DFT code, r²SCAN single point with Bader charges (12 atoms, 500 k-points): 21 s on 16 vCPUs (AMD EPYC)."]}}